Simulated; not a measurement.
{"formula": "CmHO", "space_group": "F-43m", "property": "Bader charges", "method": {"name": "r²SCAN, with Bader's analysis of the density", "program": "our DFT code", "known_error": "In our tests on over 100 crystals, our DFT code's and VASP's mean charges of an element differed by 0.01 e in the median, and by about 0.3 e at most, in perchlorates, where our DFT code's match a calculation with all the electrons."}, "notes": ["A Bader charge is not an oxidation state: in a salt it's usually smaller, and in an alloy it also counts how the atoms share the space.", "Our own script averages the atoms' charges, and gives any maximum of the density on a bond between two like atoms of a non-metal or metalloid to those atoms.", "The values leave out spin–orbit coupling.", "The remaining notes are on the crystal's structure and ground state.", "Nearly all the compounds of Cm from which the hull is built are copies of like elements' compounds, so a missing competing phase is likelier than usual.", "The gap in r²SCAN is typically 20 to 30% too narrow, by our tests.", "With spin–orbit coupling a gap in r²SCAN is usually too narrow, so it needn't be nearer the real one than the gap without.", "r²SCAN can choose the wrong magnetic order, or give one to a crystal that really has none."], "structure": {"cell": {"a": 5.468}, "sites": [["Cm", "4a", 0, 0, 0], ["O", "4c", 0.25, 0.25, 0.25], ["H", "4d", 0.75, 0.75, 0.75]], "relaxed_in": "r²SCAN", "starting_structure": "a guess, made by putting other elements into another crystal's structure, with its cell estimated from like compounds, by learned potentials and a fit to DFT's volumes"}, "values": {"mean_charges_e": {"Cm": 2.0, "O": -1.35, "H": -0.65}, "mean_basin_volumes_Å3": {"Cm": 17.9, "O": 14.5, "H": 8.4}}, "ground_state": {"method": "r²SCAN", "program": "our DFT code", "energy_above_hull_meV_per_atom": 0, "magnetic_order": "antiferromagnetic"}, "run_times": {"this_property": ["Our DFT code, r²SCAN single point with Bader charges (12 atoms, 256 k-points, spin-polarised): 44 s on 4 vCPUs (Intel Xeon)."]}}